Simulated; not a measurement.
{"formula": "KTlTe", "space_group": "Pnma", "property": "orbital make-up of the electronic states", "method": {"name": "r²SCAN+rVV10, with Löwdin's projections of the states", "program": "our DFT code", "known_error": "In our tests on 61 crystals, our DFT code and VASP agreed within 0.05 eV on a centre and 1 point on a share nine times in ten, but another choice of orbitals often changes a share by 10 to 60% of itself, and typically moves a centre by 0.1 eV, or by 0.3 for an early metal's d and 0.7 for a metal's p."}, "notes": ["Our DFT code projects the states on free atoms' orbitals, made orthogonal by Löwdin's method, and our own script averages over energy, so counts and shares are approximate.", "A shell's centre is the mean energy of the middle 80% of its filled states, over all its element's atoms, and its marks are the means around their 10% and 90% points. Its count includes its share of the bonds, so a formally empty shell has one too.", "Energies are from the valence-band top, and states are counted down to −17 eV. A shell may have gaps between its marks, so its centre is a mean and needn't be a level. Weight in a distant band can pull a mark far out, and the centre too.", "The shares of the highest filled and the lowest empty state are means over any states that are degenerate with them. Those within 0.3 eV can differ, since a flatter band nearby can outweigh that state.", "The rest of the states lies in shells that aren't named, such as most elements' outer s, or in no orbital, as between the atoms. Most metals' empty p shells aren't projected on, so their neighbours' counts and shares take in part of that weight.", "These states are calculated without spin–orbit coupling, which would split Te 5p and Tl 6p.", "The remaining notes are on the crystal's structure and ground state.", "Without spin–orbit coupling, a narrow gap in r²SCAN+rVV10 of a compound of Sb, Te, Hg or Tl can be too wide as well as too narrow.", "With spin–orbit coupling a gap in r²SCAN+rVV10 is usually too narrow, so it needn't be nearer the real one than the gap without."], "values": {"filled_shells": {"K 3p": {"electrons_per_atom": 6.0, "centre_eV": -13.84, "lower_mark_eV": -13.9, "upper_mark_eV": -13.8}, "Tl 6s": {"electrons_per_atom": 1.8, "centre_eV": -4.97, "lower_mark_eV": -6.1, "upper_mark_eV": -1.0}, "Tl 6p": {"electrons_per_atom": 1.3, "centre_eV": null, "lower_mark_eV": null, "upper_mark_eV": -0.5}, "Te 5s": {"electrons_per_atom": 1.8, "centre_eV": -9.71, "lower_mark_eV": -10.6, "upper_mark_eV": -8.3}, "Te 5p": {"electrons_per_atom": 4.8, "centre_eV": -1.05, "lower_mark_eV": -3.0, "upper_mark_eV": -0.2}}, "shares_within_0.3_eV_of_the_valence_band_top_percent": {"Te 5p": 76, "Tl 6s": 13, "Tl 6p": 8, "the rest": 3}, "shares_within_0.3_eV_of_the_conduction_band_bottom_percent": {"Tl 6p": 76, "Te 5s": 8, "Te 5p": 8, "Tl 6s": 1, "the rest": 7}, "shares_of_the_highest_filled_state_percent": {"Te 5p": 78, "Tl 6s": 13, "Tl 6p": 7, "the rest": 3}, "shares_of_the_lowest_empty_state_percent": {"Tl 6p": 78, "Te 5s": 9, "Te 5p": 6, "the rest": 7}}, "structure": {"cell": {"a": 7.356, "b": 5.494, "c": 10.695}, "sites": [["K", "4c", 0.1783, 0.25, 0.0984], ["Tl", "4c", 0.5005, 0.25, 0.8175], ["Te", "4c", 0.2062, 0.25, 0.4175]], "relaxed_in": "r²SCAN+rVV10", "starting_structure": "a guess, made by putting other elements into another crystal's structure, and relaxing or resizing it with learned potentials"}, "ground_state": {"method": "r²SCAN+rVV10", "program": "our DFT code", "energy_above_hull_meV_per_atom": 0, "magnetic_order": "none"}, "notes_on_the_results": {"notes": ["Part of Tl 6p lies far down, among the s bands, which pull its lower mark down to −9.5 eV, and can pull its centre too, which comes out at −2.31 eV, so neither is given as a value.", "The highest energy at which K 3p holds most of the states is −13.79 eV, and the next band begins 2.45 eV above that."]}, "run_times": {"this_property": ["Our DFT code, r²SCAN+rVV10 single point with density of states (12 atoms, 60 k-points, 480-point k-mesh for the density of states): 59 s on 16 vCPUs (Intel Xeon)."]}}